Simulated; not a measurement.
{"material": "P-3m1 GeSb₄Te₇(0001) on R-3m YOF(0001)", "family": "junctions of semiconductors and insulators", "design": {"substrate": "YOF", "film": "GeSb4Te7", "fit": 1}, "method": "Our DFT code. r²SCAN+rVV10 with PAW at 480 eV and a dipole correction, on two stoichiometric slabs that meet at one interface, in vacuum. A metal's slab is about 12 Å thick, and another's about 18 to 22 Å, or less in the densest crystals. The learned potential PET-MAD, with D3, thins the strained film, relaxes each slab's far face, and searches the placings of a few stored endings. It moves a magnetic metal, and some other magnets, only as a whole, and those thin as a usual metal does. For up to three pairs of endings, DFT then relaxes up to 6 Å on each side of the interface, with the rest of the film rigid, and the same atoms of each slab alone. The values are those of the pair with the highest work of separation less the cost of its two cuts, which is the potential's less what the bare slabs gain in DFT. Band edges are the unstrained bulk crystals' in HSE06, plus spin–orbit shifts from r²SCAN in VASP where an element is as heavy as Cu (in a magnet, only with Se, Br, Te or I). They are lined up by the atoms' potentials in each slab's middle, and followed to the interface along any field there. Where a metal's carriers enter r²SCAN's own bands, they are read just behind the relaxed atoms. The crystals were relaxed once beforehand in VASP's r²SCAN+rVV10, and PET-MAD ranked their faces.", "check_against_measurements": {"summary": "The valence offsets were compared with published measurements on 103 pairs, whatever face was measured, and the conduction offsets on 40, many of them derived from measured gaps. They were 0.91 and 0.93 eV off (root mean square). Half of the valence offsets were within 0.38 eV, but 19 missed by over 1 eV, and the worst by 3.9 eV. Sorted afterwards, those with a face that is said to be made neutral by a partly filled plane, or with a warning of a field, did no better than predicting no change, and those with a gap of over 6 eV were about 1.2 eV off. The work and the dipole are unchecked. About a fifth of the library was added after this comparison: most of its magnets, ordered alloys and semimetals, every crystal of over 24 atoms, and those with Pr, Nd or a noble gas.", "properties": {"valence offset": {"bar": "missed, with a mean error in a change of 0.92 eV, against a bar of 0.35 and 1.76 for predicting no change", "least_change_taken_as_resolved": "0.95 eV"}, "conduction offset": {"bar": "missed, with a mean error in a change of 0.70 eV, against a bar of 0.35 and 1.42 for predicting no change", "least_change_taken_as_resolved": "0.95 eV"}}}, "known_limit": "Our DFT code often warns that a k-mesh, which is shifted off Γ, lacks the crystal's symmetry. For 107 bulk crystals with that warning, the HSE06 gaps were within 0.1 eV of VASP's. Its effect on the slabs is untested.", "no_result": "The band edges of bulk GeSb₄Te₇ couldn't be calculated, so no DFT was run on the interface. The electrons did not reach self-consistency.", "run_times": ["structure search with the learned potential PET-MAD and D3 (108 atoms): 179 s on 16 vCPUs (AMD EPYC).", "r²SCAN+rVV10 potentials and edges of a bulk crystal in our DFT code, 2 runs (6 to 12 atoms): 11 to 17 s each on 16 vCPUs (AMD EPYC).", "HSE06 band edges of a bulk crystal in our DFT code, 2 runs (6 to 12 atoms): 9 to 36 s each on 16 vCPUs (AMD EPYC)."]}